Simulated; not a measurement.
{"formula": "Ba2Ga2SiO7", "space_group": "P2_1", "property": "surface energy and band edges", "of": {"face": "(1 0 2)", "termination": "half a plane of O, with half a plane of O at 0.26 Å and GaO at 0.73 Å beneath it as cut"}, "method": {"name": "r²SCAN on a slab", "program": "dft"}, "notes": ["The cut isn't flat, but goes round some atoms.", "The cut breaks 10.6 Ba–O (2.67 to 3.19 Å) and 3.5 Ga–O (1.87 to 1.88 Å) bonds per nm², for the two new faces together.", "The slab is bare and stoichiometric. A learned potential (PET-OMat) chose its cut and starting positions, from which r²SCAN relaxed it, with its middle held.", "The remaining notes are on the crystal's structure and ground state.", "The gap in r²SCAN is typically 20 to 30% too narrow, by our tests."], "caution": "Some of these results are doubtful; see the notes after them.", "values": {"surface_energy_J_per_m2": null, "ionisation_energy_eV": null, "electron_affinity_eV": null}, "structure": {"cell": {"a": 5.602, "b": 8.142, "c": 8.146, "beta": 89.99}, "sites": [["Ba", "2a", 0.0022, 0, 0.0919], ["Ba", "2a", 0.0144, 0.6757, 0.4176], ["Ga", "2a", 0.4751, 0.4773, 0.6082], ["Ga", "2a", 0.4994, 0.3354, 0.2456], ["Si", "2a", 0.4616, 0.1953, 0.8902], ["O", "2a", 0.2064, 0.9796, 0.3869], ["O", "2a", 0.2531, 0.6953, 0.1038], ["O", "2a", 0.3129, 0.6654, 0.6808], ["O", "2a", 0.318, 0.4144, 0.4157], ["O", "2a", 0.3307, 0.2518, 0.0647], ["O", "2a", 0.3386, 0.0158, 0.8441], ["O", "2a", 0.3494, 0.3217, 0.7543]], "relaxed_in": "r²SCAN", "starting_structure": "a guess, made by putting other elements into another crystal's structure, and relaxing or resizing it with learned potentials", "slab": {"atoms": 144, "thickness_A": 19.8, "surface_cell": {"a": 8.14, "b": 13.85, "gamma": 90.0}}}, "ground_state": {"method": "r²SCAN", "program": "dft", "energy_above_hull_meV_per_atom": 0, "magnetic_order": "none"}, "notes_on_the_results": {"notes": ["Those differ slightly, which adds to the error of any difference between the runs, and can by itself fail a check.", "More than 3.5 Å below the face, neighbouring atoms move 0.7 Å against each other as the slab relaxes, so it may no longer be a piece of this crystal. So its figures are unreliable, and none is given as a value."], "on_the_method": {"known_error": "None applies, since it gives no value."}}, "run_times": {"this_property": ["The learned potential PET-OMat, first guess at the structure, which DFT may not use (24 atoms): 15 s on 4 vCPUs (AMD EPYC).", "The learned potential PET-OMat, screening and relaxations of candidate slabs, 4 runs (at most 128 atoms): from 3.6 min (1 face) to 16 min (14 faces) on 16 vCPUs (AMD EPYC), summing to 29 min.", "r²SCAN relaxation in a fixed cell, 9 runs (cell with vacuum): from 24 s (48 atoms, 6 k-points, 7 steps) to 3.1 min (144 atoms, 4 k-points, 10 steps) on 16 vCPUs (AMD EPYC), summing to 8.0 min.", "r²SCAN single point, 10 runs: from 20 s (48 atoms, 9 k-points, cell with vacuum) to 99 s (144 atoms, 6 k-points, cell with vacuum) on 16 vCPUs (AMD EPYC), summing to 6.9 min.", "r²SCAN single point, 7 runs: from 23 s (24 atoms, 36 k-points) to 52 s (48 atoms, 4 k-points, cell with vacuum) on 4 vCPUs (AMD EPYC), summing to 4.2 min.", "r²SCAN single point with band energies, 4 runs (cell with vacuum): from 68 s (72 atoms, 9 k-points, bands at 16 k-points) to 5.4 min (144 atoms, 6 k-points, bands at 14 k-points) on 16 vCPUs (AMD EPYC), summing to 9.2 min.", "r²SCAN single point with band energies, 2 runs (24 atoms, bands at 1 k-point): 14 s (16 k-points) and 17 s (24 k-points) on 4 vCPUs (AMD EPYC).", "HSE06 single point, 4 runs: from 26 s (24 atoms, 16 k-points) to 70 s (48 atoms, 6 k-points, cell with vacuum) on 16 vCPUs (AMD EPYC), summing to 3.6 min.", "r²SCAN single point, 2 runs (72 atoms, cell with vacuum): 2.9 min (12 k-points) and 17 min (70 k-points) on 16 vCPUs (AMD EPYC).", "Together these used 21 vCPU-hours.", "These runs were for 6 cuts of its faces together."]}}